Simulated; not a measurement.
{"property": "how strain changes a point defect's energies", "host": "diamond", "formula": "C", "defect": "Si on a site of C paired with a vacancy of C", "symbol": "Si_C–v_C", "method": "Plane-wave PAW DFT, in a supercell of 256 sites with one k-point away from Γ, Gaussian smearing of 0.01 eV and no symmetry, at 0 K and without vibrations, dispersion or spin–orbit coupling. Each charge starts from its own lowest site, structure and spin, which a search of many sites, rebonded shapes and random moves had found in r²SCAN and HSE06, without strain and with an older build. HSE06 relaxed the atoms to 0.005 eV/Å without strain, and to 0.01 at each strain of the series. DD-r²SCAN and r²SCAN each moved the atoms again, without strain. Each method has its own lattice and elastic constants, and its cutoff's middle is 390 eV in HSE06, 450 eV in DD-r²SCAN and 450 eV in r²SCAN. DD-r²SCAN is a dielectric-dependent global hybrid on r²SCAN, whose 17.3% of exact exchange is the inverse of r²SCAN's optical permittivity. G₀W₀ gives only the slope of the host's gap, on r²SCAN's orbitals and lattice and among 6×6×6 k-points. Each relaxed cell was searched for lower electronic states, with an open shell's net spin held. A strained one starts from the unstrained structure and magnetic order, so another form may come lower under strain. Dipoles come from the stress less the perfect supercell's, averaged over the defect's own symmetry. Charged formation energies have Kumagai and Oba's correction, with r²SCAN's static permittivity and its slope in the strain. Their dipoles take the band edge's own slope, in place of the program's estimated offset.", "known_error": "Against measurements, and as a share of their mean size, HSE06 missed the volumes of 12 dopants in Si, Ge, GaAs and diamond by 20% on average, the pressure shifts of 16 levels in Si, Ge, GaAs and InP by 19%, and the traceless dipoles of 6 defects in Si and diamond by 26%, with every clear sign right. Most of those levels' shifts are largely the band's own. No other host was checked, and so no oxide or nitride.", "definitions": "Strain and stress are positive in tension. The conventional cell's a lies along x and its b in the plane of x and y, and tensors are listed as xx, yy, zz, yz, xz and xy. The elastic dipole is minus the formation energy's slope in the strain, with the atoms' chemical potentials fixed. The relaxation volume is that energy's slope in the pressure, where 1 Å³ is 6.24 meV/GPa. It's the crystal's change of volume at a fixed number of sites. An atom's listed neighbours are only its nearest, and may leave out bonds that are over about a tenth longer. So these volumes and the series leave out the new site that a vacancy's atom may take elsewhere, which its formation volume and enthalpy would include. A charged defect's values depend on where its electrons go, and have the Fermi level tied to the valence band's top unless they name the conduction band. Where a strain splits either edge, dipoles and slopes take its mean, while the series takes the highest valence state and the lowest conduction one. Under biaxial strain the crystal is a film on the named plane with a free face, and under uniaxial stress a bar along the named direction with free sides, both by linear elasticity. Slopes are for the printed orientation under each equivalent plane or direction. The series takes at each sign the one that lowers the energy most, as if the defect could turn. Each charge is oriented and turned by itself, so the difference of two charges' printed slopes needn't be a level's.", "notes": ["By the search it can also take the charge +1, at which it wasn't strained."], "host_crystal": {"space_group": "Fd-3m", "a_b_c_Å": {"HSE06": [3.545, 3.545, 3.545], "DD-r²SCAN": [3.546, 3.546, 3.546], "r²SCAN": [3.56, 3.56, 3.56]}, "volume_per_atom_Å3": {"HSE06": 5.57, "DD-r²SCAN": 5.57, "r²SCAN": 5.64}, "bulk_modulus_GPa": {"HSE06": 471, "DD-r²SCAN": 471, "r²SCAN": 451}, "elastic_constants_in_HSE06_GPa": {"C11": 1138, "C12": 137, "C44": 609}, "band_gap_eV": {"HSE06": 5.33, "DD-r²SCAN": 5.62, "r²SCAN": 4.36}, "gap_under_pressure_meV_per_GPa": {"HSE06": 5.3, "DD-r²SCAN": 5.4, "r²SCAN": 5.1, "G₀W₀": 6.2}, "dipole_to_add_per_unit_charge_for_the_conduction_band_in_HSE06_eV": [2.5, 2.5, 2.5, 0.0, 0.0, 0.0]}, "states": [{"charge": 0, "net_spin_μB": 2, "structure_in_HSE06": {"point_group_within_0.04_Å": "3m", "in_words": "One Si lies between the sites, with 6 C at 1.94 to 2.02 Å. A site of C, which in the perfect crystal has 4 neighbours at a mean 1.53 Å, is empty, with 3 C at 1.61 Å from its middle. A site of C, which in the perfect crystal has 4 neighbours at a mean 1.53 Å, is empty, with 3 C at 1.62 Å from its middle. The largest moments, in μB, are 0.21 on C, 0.21 on C, 0.21 on C and 0.14 on C.", "nearest_atoms_Å": ["Si -0.02 0.02 -0.02", "C 1.36 -1.36 -0.54", "C 1.36 0.54 1.36", "C -1.33 -0.56 -1.33", "C -0.54 -1.36 1.36", "C 0.56 1.33 -1.33", "C -1.33 1.33 0.56"]}, "Bader_charges_and_volumes_in_HSE06": "Si +2.77 e and 3.8 Å³", "elastic_dipole_eV": {"HSE06": [9.3, 9.3, 9.3, 14.0, -14.0, 14.0], "DD-r²SCAN": [9.9, 9.9, 9.9, 14.0, -14.0, 14.0], "r²SCAN": [8.9, 8.9, 8.9, 14.1, -14.1, 14.1]}, "relaxation_volume_Å3": {"HSE06": 3.2, "DD-r²SCAN": 3.4, "r²SCAN": 3.2}, "slopes_of_the_formation_energy": {"meV_per_%_of_biaxial_strain": {"(0 0 1), (0 1 0), (1 0 0)": {"HSE06": -164, "DD-r²SCAN": -176, "r²SCAN": -159}}, "meV_per_%_of_strain_under_uniaxial_stress": {"[1 1 0], [1 0 -1], [0 1 1]": {"HSE06": -222, "DD-r²SCAN": -229, "r²SCAN": -221}, "[1 -1 0], [1 0 1], [0 1 -1]": {"HSE06": 60, "DD-r²SCAN": 55, "r²SCAN": 64}}}}, {"charge": -1, "net_spin_μB": 1, "structure_in_HSE06": {"point_group_within_0.04_Å": "2/m", "in_words": "One Si lies between the sites, with 6 C at 1.95 to 1.99 Å. A site of C, which in the perfect crystal has 4 neighbours at a mean 1.53 Å, is empty, with 3 C at 1.59 to 1.62 Å from its middle. A second has the same distances. The largest moments, in μB, are 0.19 on C and 0.19 on C.", "nearest_atoms_Å": ["Si 0.00 0.00 0.00", "C 0.55 -1.32 -1.34", "C -0.55 1.32 1.34", "C -1.34 -1.32 0.55", "C 1.33 1.32 -0.55", "C -1.35 0.55 -1.35", "C 1.35 -0.55 1.35"]}, "Bader_charges_and_volumes_in_HSE06": "Si +2.89 e and 3.5 Å³", "elastic_dipole_eV": {"HSE06": [10.6, 5.5, 10.6, -14.6, -16.5, -14.6], "DD-r²SCAN": [10.7, 5.4, 10.7, -15.0, -16.8, -15.0], "r²SCAN": [10.3, 5.2, 10.3, -14.6, -16.5, -14.6]}, "relaxation_volume_Å3": {"HSE06": 3.0, "DD-r²SCAN": 3.0, "r²SCAN": 3.1}, "relaxation_volume_with_the_Fermi_level_at_the_conduction_band_Å3": {"HSE06": 2.2, "DD-r²SCAN": 2.2, "r²SCAN": 2.2}, "slopes_of_the_formation_energy": {"meV_per_%_of_biaxial_strain": {"(0 0 1), (1 0 0)": {"HSE06": -135, "DD-r²SCAN": -137, "r²SCAN": -133}, "(0 1 0)": {"HSE06": -199, "DD-r²SCAN": -203, "r²SCAN": -195}}, "meV_per_%_of_strain_under_uniaxial_stress": {"[1 1 0], [0 1 1]": {"HSE06": 81, "DD-r²SCAN": 83, "r²SCAN": 82}, "[1 -1 0], [0 1 -1]": {"HSE06": -215, "DD-r²SCAN": -219, "r²SCAN": -214}, "[1 0 -1]": {"HSE06": -265, "DD-r²SCAN": -270, "r²SCAN": -263}, "[1 0 1]": {"HSE06": 68, "DD-r²SCAN": 69, "r²SCAN": 71}}}}, {"charge": -2, "net_spin_μB": 0, "structure_in_HSE06": {"point_group_within_0.04_Å": "-3m", "in_words": "One Si lies between the sites, with 6 C at 1.95 Å. A site of C, which in the perfect crystal has 4 neighbours at a mean 1.53 Å, is empty, with 3 C at 1.59 Å from its middle. A second has the same distances.", "nearest_atoms_Å": ["Si 0.00 0.00 0.00", "C 0.55 -1.32 -1.32", "C -0.55 1.32 1.32", "C -1.32 0.55 -1.32", "C -1.32 -1.32 0.55", "C 1.32 1.32 -0.55", "C 1.32 -0.55 1.32"]}, "Bader_charges_and_volumes_in_HSE06": "Si +2.99 e and 3.2 Å³", "elastic_dipole_eV": {"HSE06": [9.2, 9.2, 9.2, -16.7, -16.7, -16.7], "DD-r²SCAN": [9.2, 9.2, 9.2, -17.0, -17.0, -17.0], "r²SCAN": [8.8, 8.8, 8.8, -16.6, -16.6, -16.6]}, "relaxation_volume_Å3": {"HSE06": 3.1, "DD-r²SCAN": 3.1, "r²SCAN": 3.1}, "relaxation_volume_with_the_Fermi_level_at_the_conduction_band_Å3": {"HSE06": 1.4, "DD-r²SCAN": 1.4, "r²SCAN": 1.5}, "slopes_of_the_formation_energy": {"meV_per_%_of_biaxial_strain": {"(0 0 1), (0 1 0), (1 0 0)": {"HSE06": -161, "DD-r²SCAN": -163, "r²SCAN": -157}}, "meV_per_%_of_strain_under_uniaxial_stress": {"[1 1 0], [0 1 1], [1 0 1]": {"HSE06": 89, "DD-r²SCAN": 91, "r²SCAN": 90}, "[1 -1 0], [1 0 -1], [0 1 -1]": {"HSE06": -248, "DD-r²SCAN": -253, "r²SCAN": -246}}}}], "levels": [{"transition": "(0/-1)", "above_the_valence_band_eV": {"HSE06": 1.43, "DD-r²SCAN": 1.55, "r²SCAN": 1.07}, "growth_of_its_distance_from_the_valence_band_meV_per_GPa": {"HSE06": -1, "DD-r²SCAN": -2, "r²SCAN": -1}, "growth_of_its_distance_from_the_conduction_band_meV_per_GPa": {"HSE06": 6, "DD-r²SCAN": 7, "r²SCAN": 6}}, {"transition": "(-1/-2)", "above_the_valence_band_eV": {"HSE06": 2.29, "DD-r²SCAN": 2.39, "r²SCAN": 1.91}, "growth_of_its_distance_from_the_valence_band_meV_per_GPa": {"HSE06": 1, "DD-r²SCAN": 0, "r²SCAN": 0}, "growth_of_its_distance_from_the_conduction_band_meV_per_GPa": {"HSE06": 5, "DD-r²SCAN": 5, "r²SCAN": 5}}], "agreement_of_the_methods": "Each of the defect's volumes and slopes has 3 methods. Of the 19 that aren't close to zero, they agree on every sign, and their range is a median 3% of the largest size.", "series_in_HSE06": {"hydrostatic_pressure": {"volume_change_%": [-1.5, 0.0, 1.5], "pressure_GPa": [7.27, 0.0, -6.85], "band_gap_eV": [5.365, 5.327, 5.29], "charge_0": {"change_in_formation_energy_meV": [137, 0, -144], "mean_distance_from_Si_to_its_6_nearest_C_Å": [1.967, 1.98, 1.995], "mean_distance_from_an_empty_site_of_C_to_its_neighbours_less_any_that_has_left_its_site_Å": [1.605, 1.616, 1.628]}, "charge_-1": {"change_in_formation_energy_meV": [132, 0, -135], "mean_distance_from_Si_to_its_6_nearest_C_Å": [1.953, 1.964, 1.976], "mean_distance_from_an_empty_site_of_C_to_its_neighbours_less_any_that_has_left_its_site_Å": [1.593, 1.603, 1.614]}, "charge_-2": {"change_in_formation_energy_meV": [136, 0, -140], "mean_distance_from_Si_to_its_6_nearest_C_Å": [1.941, 1.952, 1.963], "mean_distance_from_an_empty_site_of_C_to_its_neighbours_less_any_that_has_left_its_site_Å": [1.584, 1.594, 1.604]}, "(0/-1)_above_the_valence_band_eV": [1.425, 1.43, 1.439], "(-1/-2)_above_the_valence_band_eV": [2.299, 2.295, 2.29]}, "biaxial_strain_on_(0 0 1)_unless_another_is_named": {"strain_%": [-2.0, -1.0, 0.0, 1.0, 2.0], "stress_GPa": [-26.75, -12.89, 0.0, 11.97, 23.08], "volume_change_per_unit_strain": 1.76, "band_gap_eV": [5.068, 5.2, 5.327, 4.951, 4.59], "rise_of_the_valence_top_beyond_its_mean_slope_meV": [146, 69, 0, 130, 254], "what_spin–orbit_coupling_would_add_to_that_rise_meV": [0, 0, 0, -5, -5], "charge_0": {"change_in_formation_energy_meV": [282, 152, 0, -178, -384], "mean_distance_from_Si_to_its_6_nearest_C_Å": [1.951, 1.965, 1.98, 1.998, 2.017], "mean_distance_from_an_empty_site_of_C_to_its_neighbours_less_any_that_has_left_its_site_Å": [1.59, 1.603, 1.616, 1.631, 1.645]}, "charge_-1": {"plane": ["(0 0 1)", "(0 0 1)", null, "(0 1 0)", "(0 1 0)"], "change_in_formation_energy_meV": [33, 33, 0, -334, -674], "mean_distance_from_Si_to_its_6_nearest_C_Å": [1.938, 1.951, 1.964, 1.978, 1.992], "mean_distance_from_an_empty_site_of_C_to_its_neighbours_less_any_that_has_left_its_site_Å": [1.579, 1.591, 1.603, 1.615, 1.627]}, "charge_-2": {"change_in_formation_energy_meV": [7, 17, 0, -428, -856], "mean_distance_from_Si_to_its_6_nearest_C_Å": [1.927, 1.939, 1.952, 1.965, 1.978], "mean_distance_from_an_empty_site_of_C_to_its_neighbours_less_any_that_has_left_its_site_Å": [1.571, 1.583, 1.594, 1.605, 1.617]}, "(0/-1)_above_the_valence_band_eV": [1.181, 1.311, 1.43, 1.274, 1.141], "(-1/-2)_above_the_valence_band_eV": [2.269, 2.279, 2.295, 2.201, 2.112]}, "uniaxial_stress_along_[1 1 0]_unless_another_is_named": {"strain_%": [-1.0, 0.0, 1.0], "stress_GPa": [-12.67, 0.0, 11.93], "volume_change_per_unit_strain": 0.87, "band_gap_eV": [5.246, 5.327, 5.129], "rise_of_the_valence_top_beyond_its_mean_slope_meV": [52, 0, 63], "what_spin–orbit_coupling_would_add_to_that_rise_meV": [-4, 0, -4], "charge_0": {"direction": ["[1 -1 0]", null, "[1 1 0]"], "change_in_formation_energy_meV": [-66, 0, -227], "mean_distance_from_Si_to_its_6_nearest_C_Å": [1.972, 1.98, 1.987], "mean_distance_from_an_empty_site_of_C_to_its_neighbours_less_any_that_has_left_its_site_Å": [1.611, 1.616, 1.626]}, "charge_-1": {"direction": ["[1 1 0]", null, "[1 0 -1]"], "change_in_formation_energy_meV": [-140, 0, -327], "mean_distance_from_Si_to_its_6_nearest_C_Å": [1.958, 1.964, 1.971], "mean_distance_from_an_empty_site_of_C_to_its_neighbours_less_any_that_has_left_its_site_Å": [1.6, 1.603, 1.612]}, "charge_-2": {"direction": ["[1 1 0]", null, "[1 -1 0]"], "change_in_formation_energy_meV": [-199, 0, -375], "mean_distance_from_Si_to_its_6_nearest_C_Å": [1.945, 1.952, 1.958], "mean_distance_from_an_empty_site_of_C_to_its_neighbours_less_any_that_has_left_its_site_Å": [1.591, 1.594, 1.602]}, "(0/-1)_above_the_valence_band_eV": [1.357, 1.43, 1.33], "(-1/-2)_above_the_valence_band_eV": [2.235, 2.295, 2.247]}}, "run_times": ["HSE06 relaxation and search for lower states of the perfect supercell, in the DFT code (256 atoms): 571 s on 8 vCPUs (AMD EPYC).", "HSE06 relaxation and search for lower states, in the DFT code, 3 runs (255 atoms): 1,552 to 4,194 s each on 8 vCPUs (AMD EPYC 9755).", "HSE06 relaxations and searches for lower states under strain of the perfect supercell, in the DFT code, 3 runs (256 atoms): 35 to 52 s each on one H200.", "HSE06 relaxations and searches for lower states under strain of the perfect supercell, in the DFT code, 3 runs (256 atoms): 32 to 60 s each on one H100.", "HSE06 relaxations and searches for lower states under strain, in the DFT code, 3 runs (255 atoms): 12,754 to 20,718 s each on 8 vCPUs (Intel Xeon).", "DD-r²SCAN relaxation and search for lower states of the perfect supercell, in the DFT code (256 atoms): 37 s on one H200.", "DD-r²SCAN relaxation and search for lower states, in the DFT code, 3 runs (255 atoms): 40 to 54 s each on one H100.", "r²SCAN relaxation and search for lower states of the perfect supercell, in the DFT code (256 atoms): 114 s on 8 vCPUs (AMD EPYC).", "r²SCAN relaxation and search for lower states, in the DFT code, 3 runs (255 atoms): 233 to 507 s each on 8 vCPUs (AMD EPYC, Intel Xeon)."]}